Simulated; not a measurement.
{"formula": "Y2Pd5Ag", "space_group": "Pbam", "property": "Bader charges", "method": {"name": "r²SCAN, with Bader's analysis of the density", "program": "our DFT code", "known_error": "In our tests on over 100 crystals, our DFT code's and VASP's mean charges of an element differed by 0.01 e in the median, and by about 0.3 e at most, in perchlorates, where our DFT code's match a calculation with all the electrons."}, "notes": ["A Bader charge is not an oxidation state: in a salt it's usually smaller, and in an alloy it also counts how the atoms share the space.", "Our own script averages the atoms' charges, and gives any maximum of the density on a bond between two like atoms of a non-metal or metalloid to those atoms.", "Electrons between the atoms, as in an electride, count as an atom's unless the density has a maximum there."], "caution": "The crystal's structure or ground state is in some doubt; see the notes after the results.", "structure": {"cell": {"a": 5.787, "b": 11.563, "c": 4.174}, "sites": [["Y", "4g", 0.2268, 0.1314, 0], ["Pd", "2b", 0, 0, 0.5], ["Pd", "4g", 0.2335, 0.3786, 0], ["Pd", "4h", 0.0213, 0.7504, 0.5], ["Ag", "2d", 0, 0.5, 0.5]], "relaxed_in": "r²SCAN", "starting_structure": "a guess, made by putting other elements into another crystal's structure, and relaxing or resizing it with learned potentials"}, "values": {"mean_charges_e": {"Y": 1.72, "Pd": -0.63, "Ag": -0.28}, "mean_basin_volumes_Å3": {"Y": 13.4, "Pd": 19.0, "Ag": 18.1}}, "ground_state": {"method": "r²SCAN", "program": "our DFT code", "energy_above_hull_meV_per_atom": 0, "magnetic_order": "none"}, "notes_on_the_results": {"notes": ["The remaining notes are on the crystal's structure and ground state.", "Learned potentials relaxed some other structures of this formula and put them higher, and DFT didn't calculate them, so one may still be lower."]}, "run_times": {"this_property": ["Our DFT code, r²SCAN single point with Bader charges (16 atoms, 288 k-points): 18 s on 16 vCPUs (AMD EPYC)."]}}